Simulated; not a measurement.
{"material": "P6/mmm MgB₂(10-11) on Pnma YScO₃(100)", "family": "metals on semiconductors and insulators", "design": {"substrate": "YScO3", "film": "MgB2", "fit": 1}, "method": "One abrupt interface between two stoichiometric slabs in vacuum, at 0 K, with the film strained to the substrate. Indices are on the axes of each space group's standard setting. Each crystal was relaxed beforehand in r²SCAN+rVV10 in VASP. The learned potential PET-MAD ranked its faces and endings, and with D3 chose the arrangement, and but for magnetic metals and some other magnets set the film's thinning and inner displacements and each slab's far face, which DFT holds as they are. r²SCAN+rVV10 in our DFT code (PAW, 480 eV, dipole correction) relaxed up to 6 Å on each side of the interface, and the same atoms of each slab alone, for up to three pairs of endings. The values are those of the pair with the highest work of separation less the cost of its two cuts, which is the potential's less what the bare slabs gain in DFT. Band edges are those of the unstrained bulk crystals in HSE06, plus any spin–orbit shift from r²SCAN in VASP, lined up by the atoms' potentials in each slab's middle, and followed to the interface along any field there.", "check_against_measurements": {"summary": "The barriers were compared with published measurements on 249 pairs, whatever face was measured and with a pair's two barriers related by its measured gap, and were 0.45 eV off for electrons and 0.53 for holes (root mean square), with the largest misses on wide gaps. Their differences between two substrates under one metal beat predicting none, though for electrons only narrowly without the gaps of over 5 eV, but those between two metals on one substrate didn't: they were 0.44 eV off against 0.38, though 70% of those measured at 0.2 eV or more had the right sign. The works were compared with those of 62 pairs, mostly from liquid drops on ceramics or glass and then raised by 28% (the median by which the solid metals' calculated surface energies exceed their liquids' measured surface tensions), and were 0.76 J/m² too high on average, most of all on nitrides, SiC and diamond, and their differences were worse than predicting none (1.04 against 0.54 J/m²). The dipole is unchecked. Where two metals' barriers were calculated to differ by 0.65 eV or more, the measured difference was typically a third of that, so a ranking of metals is the calculation's, and may not hold in real contacts. The 25 electron barriers that were calculated at 0.6 eV or less, with 1.5 eV or more for holes, were 0.5 eV too low on average. About a fifth of the library was added after this comparison: most of its magnets, ordered alloys and semimetals, every crystal of over 24 atoms, and those with Pr, Nd or a noble gas. Eleven electron barriers with those metals, seven of them Cr's, were then 0.77 eV off, or 0.43 without Cr on BN, which was 2.2 eV too low. Three more were stopped unfinished.", "properties": {"electron barrier": {"bar": "missed, with an error in a change of substrate of 0.63 eV, against a bar of 0.40 and 1.31 for predicting no change", "least_change_taken_as_resolved": "0.65 eV"}, "hole barrier": {"bar": "missed, with an error in a change of substrate of 0.80 eV, against a bar of 0.40 and 1.71 for predicting no change", "least_change_taken_as_resolved": "0.8 eV"}}, "failed": {"a barrier's change between two metals on one substrate": "an error of 0.44 eV, against a bar of 0.40 and 0.38 for predicting no change", "work of separation": "an error in a change of 1.04 J/m², against a bar of 0.45 and 0.54 for predicting no change"}}, "known_limit": "Against measurements of liquid metals on crystals with a gap, this method's works of separation did worse than predicting no change. They are those of ideal, clean faces, and can be many times the measured ones, above all on diamond, SiC and nitrides.", "warnings": ["Nothing tests how far the two crystals would react in time, or whether this interface could be grown. Other faces, endings or oxygen contents can give very different values."], "substrate": {"formula": "YScO3", "space_group": "Pnma", "lattice_lengths_A": [5.715, 7.888, 5.417], "face": "(100)", "cells_in_the_ending": 1, "outer_planes_before_relaxing": "O₂, YO at 0.8 Å, Sc₂ at 1.1 Å, YO at 1.4 Å", "on_the_relaxed_bare_face": "each element's outermost atom lies at a depth of 0.0 Å for O, 0.7 Å for Y and 0.9 Å for Sc", "hse06_gap_eV": 6.3, "r2scan_rvv10_gap_without_spin_orbit_coupling_eV": 5.03, "spin_orbit_coupling_included": true, "bare_ionisation_energy_eV": 7.09, "bare_electron_affinity_eV": 0.79}, "film": {"formula": "MgB2", "space_group": "P6/mmm", "lattice_lengths_A": [3.068, 3.068, 3.491], "face": "(10-11)", "cells_in_the_ending": 1, "outer_planes_before_relaxing": "B, Mg at 0.4 Å, B at 0.7 Å, B at 2.1 Å", "on_the_relaxed_bare_face": "each element's outermost atom lies at a depth of 0.0 Å for B and 0.2 Å for Mg", "note": "The lattice lengths are the unstrained crystal's, and the bare levels the strained film's.", "bare_work_function_eV": 3.62}, "fit": "6 cells of MgB₂(10-11) on 2 of YScO₃(100), with [11-2-3] along [01-1], in 85.5 Å² and 248 atoms; the film is strained by +4.7% and +1.1% in the plane and −1.2% along its normal", "values": {"electron_barrier_eV": 2.22, "hole_barrier_eV": 4.08, "work_of_separation_J_per_m2": 1.62, "shortest_distance_across_A": 1.46, "interface_dipole_eV": 0.61}, "standard_errors": {}, "definitions": {"electron_barrier_eV": "The substrate's conduction edge less the Fermi level.", "hole_barrier_eV": "The Fermi level less the substrate's valence edge.", "work_of_separation_J_per_m2": "The energy to part the interface into two relaxed slabs, with the film still strained.", "shortest_distance_across_A": "The shortest distance between an atom of the substrate and one of the film.", "interface_dipole_eV": "How far joining raises the film's levels against the substrate's, from where a common vacuum level puts them."}, "search": ["the learned potential PET-MAD, with D3's dispersion, relaxed 32 placings, and has a work of separation of 1.96 J/m² for this one", "YScO₃ ends, before relaxing and in one cell of its face, in O₂, YO at 0.8 Å, Sc₂ at 1.1 Å, YO at 1.4 Å", "MgB₂ ends, before relaxing and in one cell of its face, in B, Mg at 0.4 Å, B at 0.7 Å, B at 2.1 Å"], "other_endings": [], "bonding": "shortest distance across 1.46 Å (B–O, the film's atom first); contacts within 1.17 times their covalent radii and 0.7 Å of both atoms' shortest: B–O 3.5 per nm² at 1.46–1.55 Å, Mg–O 2.3 per nm² at 1.96–2.12 Å, B–Y 4.7 per nm² at 2.52–3.18 Å, B–Sc 3.5 per nm² at 2.55–2.83 Å, Mg–Sc 3.5 per nm² at 3.17–3.27 Å", "structure": {"cell_A": [[5.417, 7.888, 0.0], [-5.417, 7.888, 0.0], [0.0, 0.0, 44.8]], "symbols": "O O Y O Sc Sc O Y O O O O Y O Sc Sc O Y O O O O Y O Sc Sc O Y O O O O Y O Sc Sc O Y O O O O Y O Sc Sc O Y O O O O Y O Sc Sc O Y O O O O Y O Sc Sc O Y O O O O Y O Sc Sc O Y O O O O Y O Sc Sc O Y O O O O Y O Sc Sc O Y O O O O Y O Sc Sc O Y O O O O Y O Sc Sc O Y O O O O Y O Sc Sc O Y O O O O Y O Sc Sc O Y O O B Mg B B Mg B B Mg B B Mg B B Mg B B Mg B B Mg B B Mg B B Mg B B Mg B B Mg B B Mg B B Mg B B Mg B B Mg B B Mg B B Mg B B Mg B B Mg B B Mg B B Mg B B Mg B B Mg B B Mg B B Mg B B Mg B B Mg B B Mg B B Mg B B Mg B B Mg B B Mg B B Mg B B Mg B B Mg B B Mg B", "substrate_atoms": 140, "positions_from_the_learned_potential_A": [[-1.98, 11.7, 6.78], [-1.98, 8.03, 6.78], [2.8, 5.92, 7.46], [0.57, 1.97, 7.23], [5.25, 8.0, 7.64], [-0.17, 3.83, 7.64], [-0.51, 13.81, 7.79], [-2.76, 9.86, 7.8], [1.57, 4.49, 8.74], [1.57, 7.35, 8.74], [-1.02, 11.32, 9.39], [-1.02, 8.39, 9.39], [0.15, 5.92, 10.06], [-3.43, 9.86, 10.06], [-2.74, 7.91, 10.42], [2.67, 3.92, 10.43], [3.39, 5.92, 10.67], [-0.11, 9.86, 10.82], [1.04, 4.48, 11.57], [1.05, 7.35, 11.57], [-1.68, 11.3, 12.18], [-1.68, 8.42, 12.18], [2.61, 5.92, 12.92], [0.7, 1.97, 12.96], [0.0, 0.0, 13.28], [-0.0, 3.94, 13.28], [-0.7, 13.8, 13.61], [-2.61, 9.86, 13.65], [1.68, 4.48, 14.38], [1.68, 7.36, 14.38], [-1.03, 11.3, 15.04], [-1.03, 8.42, 15.04], [0.1, 5.92, 15.78], [-3.41, 9.86, 15.81], [-2.71, 7.89, 16.14], [-2.71, 11.83, 16.14], [3.41, 5.92, 16.47], [-0.1, 9.86, 16.5], [1.03, 4.48, 17.24], [1.03, 7.36, 17.24], [-1.68, 11.3, 17.9], [-1.68, 8.42, 17.9], [2.61, 5.92, 18.63], [0.7, 1.97, 18.67], [0.0, 0.0, 19.0], [-0.0, 3.94, 19.0], [-0.7, 13.8, 19.32], [-2.61, 9.86, 19.36], [1.68, 4.48, 20.1], [1.68, 7.36, 20.1], [-1.02, 11.26, 20.74], [-1.03, 8.43, 20.75], [0.13, 5.91, 21.48], [-3.42, 9.86, 21.59], [-2.71, 7.89, 21.78], [-2.67, 11.81, 21.81], [3.36, 5.91, 22.11], [-0.11, 9.79, 22.27], [1.07, 4.47, 23.01], [1.02, 7.36, 23.05], [-1.56, 11.17, 23.5], [-1.61, 8.32, 23.58], [2.52, 5.97, 24.21], [0.42, 1.97, 24.56], [-0.02, 15.62, 24.82], [0.06, 4.03, 24.76], [-0.84, 13.76, 24.79], [-2.77, 9.78, 24.9], [2.15, 4.12, 25.5], [1.52, 7.04, 26.12], [-1.98, 3.81, 6.78], [3.43, 8.03, 6.78], [-2.62, 5.92, 7.46], [0.57, 9.86, 7.23], [-0.17, 8.0, 7.64], [-0.17, 11.72, 7.64], [-0.51, 5.92, 7.79], [2.65, 9.86, 7.8], [1.57, 12.38, 8.74], [-3.84, 7.35, 8.74], [-1.02, 3.44, 9.39], [4.4, 8.39, 9.39], [0.15, 13.81, 10.06], [1.99, 9.86, 10.06], [2.67, 7.91, 10.42], [2.67, 11.81, 10.43], [-2.03, 5.92, 10.67], [-0.11, 1.97, 10.82], [1.04, 12.37, 11.57], [-4.37, 7.35, 11.57], [-1.68, 3.41, 12.18], [3.73, 8.42, 12.18], [-2.81, 5.92, 12.92], [0.7, 9.86, 12.96], [-0.0, 7.89, 13.28], [-0.0, 11.83, 13.28], [-0.7, 5.92, 13.61], [2.81, 9.86, 13.65], [1.68, 12.36, 14.38], [-3.73, 7.36, 14.38], [-1.03, 3.41, 15.04], [4.39, 8.42, 15.04], [0.1, 13.8, 15.78], [2.01, 9.86, 15.81], [2.71, 7.89, 16.14], [2.71, 11.83, 16.14], [-2.01, 5.92, 16.47], [-0.1, 1.97, 16.5], [1.03, 12.36, 17.24], [-4.39, 7.36, 17.24], [-1.68, 3.41, 17.9], [3.73, 8.42, 17.9], [-2.81, 5.92, 18.63], [0.7, 9.86, 18.67], [-0.0, 7.89, 19.0], [-0.0, 11.83, 19.0], [-0.7, 5.92, 19.32], [2.81, 9.86, 19.36], [1.68, 12.36, 20.1], [-3.73, 7.36, 20.1], [-1.01, 3.38, 20.76], [4.39, 8.39, 20.8], [0.08, 13.84, 21.48], [2.04, 9.87, 21.6], [2.69, 7.89, 21.84], [-2.68, 3.97, 21.79], [-2.01, 5.93, 22.05], [-0.11, 1.93, 22.26], [1.07, 12.4, 22.95], [-4.44, 7.45, 22.91], [-1.6, 3.5, 23.56], [3.64, 8.31, 23.72], [-2.77, 6.05, 24.17], [0.69, 9.84, 24.47], [-0.14, 7.85, 24.93], [-0.01, 11.97, 24.6], [-0.78, 5.85, 25.01], [2.79, 9.99, 24.82], [1.72, 12.66, 25.63], [-3.51, 7.66, 25.45], [-3.7, 5.47, 38.02], [0.97, 10.83, 37.87], [-2.46, 4.39, 37.71], [-1.57, 5.03, 36.13], [1.32, 13.03, 35.68], [0.62, 10.56, 35.44], [1.5, 11.18, 34.03], [-1.88, 4.77, 33.67], [1.05, 12.81, 33.34], [-3.49, 5.56, 31.95], [1.26, 10.98, 31.64], [-2.14, 4.58, 31.25], [-0.33, 11.76, 29.93], [1.68, 13.24, 29.52], [1.02, 10.74, 29.28], [1.88, 11.32, 27.85], [-0.64, 11.45, 27.68], [1.25, 12.73, 27.0], [-0.99, 9.41, 38.02], [-1.74, 6.88, 37.87], [0.25, 8.34, 37.71], [1.14, 8.97, 36.13], [-1.39, 9.09, 35.68], [-2.08, 6.62, 35.44], [-1.21, 7.24, 34.03], [0.83, 8.72, 33.67], [-1.66, 8.86, 33.34], [-0.78, 9.5, 31.95], [-1.46, 7.03, 31.6], [0.57, 8.49, 31.27], [-3.04, 7.84, 29.83], [-1.05, 9.26, 29.54], [-1.73, 6.82, 29.09], [-0.78, 7.5, 27.67], [-3.34, 7.66, 27.4], [-1.29, 9.08, 27.07], [-1.9, 2.84, 38.02], [2.77, 8.2, 37.87], [-0.65, 1.76, 37.71], [0.23, 2.4, 36.13], [3.12, 10.4, 35.68], [2.43, 7.93, 35.44], [3.31, 8.55, 34.03], [-0.07, 2.14, 33.67], [2.85, 10.18, 33.34], [-1.68, 2.93, 31.95], [3.07, 8.34, 31.63], [-0.32, 1.94, 31.26], [1.48, 9.13, 29.93], [3.49, 10.62, 29.6], [2.77, 8.09, 29.22], [3.73, 8.76, 27.67], [1.21, 8.99, 27.6], [3.23, 10.39, 27.28], [0.81, 6.78, 38.02], [0.06, 4.26, 37.87], [2.06, 5.71, 37.71], [2.94, 6.34, 36.13], [0.41, 6.46, 35.68], [-0.28, 3.99, 35.44], [0.6, 4.61, 34.03], [2.63, 6.09, 33.67], [0.14, 6.23, 33.34], [1.03, 6.87, 31.95], [0.34, 4.41, 31.62], [2.38, 5.87, 31.27], [-1.25, 5.21, 29.86], [0.75, 6.66, 29.59], [0.09, 4.22, 29.2], [0.92, 4.84, 27.76], [-1.5, 4.93, 27.43], [0.56, 6.47, 27.14], [-0.09, 0.21, 38.02], [-0.84, 13.46, 37.87], [-4.26, 7.02, 37.71], [-3.38, 7.66, 36.13], [4.93, 7.77, 35.68], [-1.18, 13.19, 35.44], [-0.3, 13.81, 34.03], [-3.69, 7.4, 33.67], [4.66, 7.55, 33.34], [0.12, 0.3, 31.95], [-0.55, 13.6, 31.62], [-3.93, 7.2, 31.24], [3.28, 6.5, 29.9], [5.31, 7.97, 29.61], [-0.82, 13.36, 29.21], [0.06, 13.97, 27.69], [3.0, 6.33, 27.53], [4.94, 7.65, 27.33], [2.62, 4.16, 38.02], [-3.55, 9.51, 37.87], [-1.56, 10.96, 37.71], [-0.67, 11.6, 36.13], [2.22, 3.83, 35.68], [-3.89, 9.25, 35.44], [-3.01, 9.87, 34.03], [-0.98, 11.35, 33.67], [1.95, 3.6, 33.34], [2.83, 4.25, 31.95], [-3.26, 9.66, 31.6], [-1.24, 11.13, 31.27], [0.57, 2.59, 29.88], [2.55, 4.04, 29.53], [-3.52, 9.48, 29.14], [-2.66, 10.1, 27.63], [0.2, 2.31, 27.54], [2.06, 3.79, 26.92]], "relaxed_positions_A": [[-1.98, 11.7, 6.78], [-1.98, 8.03, 6.78], [2.8, 5.92, 7.46], [0.57, 1.97, 7.23], [5.25, 8.0, 7.64], [-0.17, 3.83, 7.64], [-0.51, 13.81, 7.79], [-2.76, 9.86, 7.8], [1.57, 4.49, 8.74], [1.57, 7.35, 8.74], [-1.02, 11.32, 9.39], [-1.02, 8.39, 9.39], [0.15, 5.92, 10.06], [-3.43, 9.86, 10.06], [-2.74, 7.91, 10.42], [2.67, 3.92, 10.43], [3.39, 5.92, 10.67], [-0.11, 9.86, 10.82], [1.04, 4.48, 11.57], [1.05, 7.35, 11.57], [-1.68, 11.3, 12.18], [-1.68, 8.42, 12.18], [2.61, 5.92, 12.92], [0.7, 1.97, 12.96], [0.0, 0.0, 13.28], [0.0, 3.94, 13.28], [-0.7, 13.8, 13.61], [-2.61, 9.86, 13.65], [1.68, 4.48, 14.38], [1.68, 7.36, 14.38], [-1.03, 11.3, 15.04], [-1.03, 8.42, 15.04], [0.1, 5.92, 15.78], [-3.41, 9.86, 15.81], [-2.71, 7.89, 16.14], [-2.71, 11.83, 16.14], [3.41, 5.92, 16.47], [-0.1, 9.86, 16.5], [1.03, 4.48, 17.24], [1.03, 7.36, 17.24], [-1.68, 11.3, 17.9], [-1.68, 8.42, 17.9], [2.61, 5.92, 18.63], [0.7, 1.97, 18.67], [0.0, 0.0, 19.0], [0.0, 3.94, 19.0], [-0.7, 13.8, 19.32], [-2.61, 9.86, 19.36], [1.68, 4.48, 20.1], [1.68, 7.36, 20.1], [-1.02, 11.26, 20.73], [-1.04, 8.44, 20.72], [0.14, 5.92, 21.51], [-3.42, 9.87, 21.57], [-2.7, 7.91, 21.79], [-2.64, 11.81, 21.84], [3.36, 5.91, 22.1], [-0.09, 9.77, 22.29], [1.11, 4.47, 23.02], [1.03, 7.39, 23.0], [-1.52, 11.17, 23.49], [-1.61, 8.34, 23.56], [2.54, 6.01, 24.22], [0.4, 1.98, 24.6], [-0.0, 15.61, 24.82], [0.09, 4.06, 24.76], [-0.8, 13.75, 24.71], [-2.76, 9.79, 24.93], [2.19, 4.14, 25.54], [1.49, 7.06, 26.16], [-1.98, 3.81, 6.78], [3.43, 8.03, 6.78], [-2.62, 5.92, 7.46], [0.57, 9.86, 7.23], [-0.17, 8.0, 7.64], [-0.17, 11.72, 7.64], [-0.51, 5.92, 7.79], [2.65, 9.86, 7.8], [1.57, 12.38, 8.74], [-3.84, 7.35, 8.74], [-1.02, 3.44, 9.39], [4.4, 8.39, 9.39], [0.15, 13.81, 10.06], [1.99, 9.86, 10.06], [2.67, 7.91, 10.42], [2.67, 11.81, 10.43], [-2.03, 5.92, 10.67], [-0.11, 1.97, 10.82], [1.04, 12.37, 11.57], [-4.37, 7.35, 11.57], [-1.68, 3.41, 12.18], [3.73, 8.42, 12.18], [-2.81, 5.92, 12.92], [0.7, 9.86, 12.96], [0.0, 7.89, 13.28], [0.0, 11.83, 13.28], [-0.7, 5.92, 13.61], [2.81, 9.86, 13.65], [1.68, 12.36, 14.38], [-3.73, 7.36, 14.38], [-1.03, 3.41, 15.04], [4.39, 8.42, 15.04], [0.1, 13.8, 15.78], [2.01, 9.86, 15.81], [2.71, 7.89, 16.14], [2.71, 11.83, 16.14], [-2.01, 5.92, 16.47], [-0.1, 1.97, 16.5], [1.03, 12.36, 17.24], [-4.39, 7.36, 17.24], [-1.68, 3.41, 17.9], [3.73, 8.42, 17.9], [-2.81, 5.92, 18.63], [0.7, 9.86, 18.67], [0.0, 7.89, 19.0], [0.0, 11.83, 19.0], [-0.7, 5.92, 19.32], [2.81, 9.86, 19.36], [1.68, 12.36, 20.1], [-3.73, 7.36, 20.1], [-1.0, 3.37, 20.74], [4.4, 8.4, 20.78], [0.09, 13.84, 21.5], [2.05, 9.87, 21.57], [2.7, 7.9, 21.84], [-2.67, 3.97, 21.79], [-2.0, 5.94, 22.03], [-0.1, 1.93, 22.28], [1.11, 12.41, 22.95], [-4.43, 7.48, 22.9], [-1.56, 3.51, 23.54], [3.67, 8.31, 23.7], [-2.75, 6.07, 24.17], [0.76, 9.85, 24.45], [-0.15, 7.9, 24.99], [0.04, 11.95, 24.62], [-0.73, 5.89, 24.92], [2.85, 10.0, 24.84], [1.74, 12.69, 25.68], [-3.51, 7.66, 25.46], [-3.77, 5.45, 38.09], [0.9, 10.81, 37.95], [-2.52, 4.37, 37.78], [-1.64, 5.01, 36.2], [1.25, 13.01, 35.76], [0.56, 10.54, 35.52], [1.44, 11.16, 34.11], [-1.95, 4.75, 33.75], [0.98, 12.79, 33.42], [-3.55, 5.54, 32.03], [1.18, 10.96, 31.69], [-2.21, 4.55, 31.32], [-0.41, 11.72, 29.94], [1.62, 13.22, 29.56], [0.93, 10.7, 29.29], [1.81, 11.29, 27.88], [-0.69, 11.39, 27.65], [1.2, 12.7, 27.03], [-1.06, 9.39, 38.09], [-1.81, 6.86, 37.95], [0.18, 8.31, 37.78], [1.07, 8.95, 36.2], [-1.46, 9.06, 35.76], [-2.15, 6.6, 35.52], [-1.27, 7.22, 34.11], [0.76, 8.7, 33.75], [-1.73, 8.84, 33.42], [-0.84, 9.48, 32.03], [-1.54, 7.0, 31.65], [0.5, 8.45, 31.34], [-3.12, 7.8, 29.86], [-1.11, 9.24, 29.56], [-1.8, 6.78, 29.13], [-0.84, 7.46, 27.71], [-3.36, 7.66, 27.41], [-1.32, 9.06, 27.05], [-1.96, 2.82, 38.09], [2.71, 8.18, 37.95], [-0.72, 1.74, 37.78], [0.17, 2.38, 36.2], [3.06, 10.38, 35.76], [2.36, 7.91, 35.52], [3.24, 8.53, 34.11], [-0.14, 2.12, 33.75], [2.79, 10.16, 33.42], [-1.75, 2.91, 32.03], [3.01, 8.33, 31.7], [-0.4, 1.91, 31.32], [1.42, 9.11, 29.95], [3.44, 10.62, 29.66], [2.68, 8.03, 29.31], [3.72, 8.77, 27.64], [1.18, 8.94, 27.59], [3.18, 10.36, 27.31], [0.75, 6.76, 38.09], [-0.0, 4.23, 37.95], [1.99, 5.69, 37.78], [2.88, 6.32, 36.2], [0.35, 6.44, 35.76], [-0.34, 3.97, 35.52], [0.54, 4.59, 34.11], [2.57, 6.07, 33.75], [0.08, 6.21, 33.42], [0.96, 6.85, 32.03], [0.27, 4.38, 31.67], [2.3, 5.84, 31.33], [-1.32, 5.17, 29.89], [0.67, 6.61, 29.62], [0.03, 4.19, 29.23], [0.86, 4.81, 27.76], [-1.56, 4.89, 27.43], [0.48, 6.43, 27.16], [-0.16, 0.19, 38.09], [-0.9, 13.44, 37.95], [-4.33, 7.0, 37.78], [-3.44, 7.64, 36.2], [4.86, 7.75, 35.76], [-1.25, 13.17, 35.52], [-0.37, 13.79, 34.11], [-3.75, 7.38, 33.75], [4.59, 7.53, 33.42], [0.06, 0.28, 32.03], [-0.61, 13.58, 31.68], [-4.0, 7.17, 31.3], [3.22, 6.47, 29.91], [5.26, 7.97, 29.63], [-0.9, 13.33, 29.22], [0.0, 13.94, 27.68], [2.93, 6.34, 27.54], [4.86, 7.63, 27.31], [2.55, 4.13, 38.09], [-3.61, 9.49, 37.95], [-1.62, 10.94, 37.78], [-0.73, 11.58, 36.2], [2.16, 3.81, 35.76], [-3.96, 9.23, 35.52], [-3.08, 9.85, 34.11], [-1.04, 11.33, 33.75], [1.88, 3.58, 33.42], [2.77, 4.22, 32.03], [-3.33, 9.63, 31.65], [-1.32, 11.1, 31.34], [0.5, 2.56, 29.91], [2.49, 4.0, 29.57], [-3.58, 9.46, 29.18], [-2.73, 10.06, 27.65], [0.17, 2.32, 27.53], [2.0, 3.77, 26.94]], "largest_force_eV_per_A": 0.076}, "run_times": ["structure search with the learned potential PET-MAD and D3 (248 atoms): 540 s on 16 vCPUs (AMD EPYC).", "r²SCAN+rVV10 potentials and edges of a bulk crystal in our DFT code (20 atoms): 13 s on 16 vCPUs (AMD EPYC).", "HSE06 band edges of a bulk crystal in our DFT code (20 atoms): 14 s on 60 vCPUs (AMD EPYC).", "r²SCAN+rVV10 relaxation of a slab in our DFT code, 3 runs (108 to 248 atoms): 86 to 849 s each on 16 vCPUs (AMD EPYC).", "r²SCAN+rVV10 single point of a slab in our DFT code, 3 runs (108 to 248 atoms): 89 to 438 s each on 16 vCPUs (AMD EPYC)."]}